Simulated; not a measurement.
{"interface": "coincidence interface of Cu(111) with N-terminated WC-type TaN(0001)", "series": ["Clean interfaces of Cu(111) with liners and caps", "Clean interfaces of conductors with N-terminated WC-type TaN(0001)"], "method": "Plane-wave PAW r²SCAN in our DFT code, at 0 K, with a smooth cutoff centred on 510 eV. The cell is a superlattice of 147 atoms and 66 Å², with no vacuum. The wire, Cu, has its own lattice, and its partner is strained to fit. The atoms and the period were relaxed with 3×3 k-points in the plane and 0.25 eV of Gaussian smearing. The works are from single points with 5×5 k-points and 0.2 eV, extrapolated to no smearing, each with a search for lower electronic states, magnetic ones included. The superlattice's k-points are staggered along z on purpose, for which our DFT code can warn of an asymmetric mesh. A parted cell has 13 Å of vacuum and a dipole correction, and was shaken and relaxed, with the atoms at the superlattice's second interface held. No reconstruction of a bare face was searched for. r²SCAN+rVV10, PBEsol and RPBE are single points on those structures, scaled to their own volumes of Cu.", "search": "The learned potentials PET-MAD-XS and PET-MAD proposed forms of a slab, in two independent searches. They made 46 relaxations and 96 short anneals, over translations of one crystal and over the number of Cu atoms at the interface. DFT's low forms then had 16 anneals of 20 ps on another learned potential. The orientation and the partner's termination were chosen, and not searched. The interface was kept sharp, so mixing and reaction weren't tried. r²SCAN relaxed 19 of the forms. The lowest (on the finer mesh, where several were close), or a more symmetric one within 0.03 eV of it, was closed into the superlattice, whose second interface is as cut. That was relaxed again when shaken, and with the potential's likeliest vacancies and extra Cu atoms. Nothing there was over 0.05 eV lower. The runs and times of that search and relaxation aren't given here.", "known_errors": "On the same structures of nine interfaces with small repeats and no magnetic metal, two of them with compound wires, VASP's r²SCAN (with rVV10 for one), on other k-points, gave works of separation within 0.05 J/m², and within 1.4%, of our DFT code's. In 12 interfaces with elemental wires that were drawn at random, and in five on SiO2, further anneals of twice the length, from another seed, found no form over 0.05 eV lower. No conductor's thickness was tested. A real liner is often amorphous, off its formula, oxidised or mixed with the wire, and a small cell has no widely spaced misfit dislocations.", "lab_check": "This sort missed its lab check, of works of adhesion. Differences between pairs were off by 1.35 J/m², or 143% of their measured size. Ours was the weakest of the one to three interfaces that we calculated for a pair. Those are at 0 K, and their bare faces can be far more reactive than real ones, while most measurements were made hot.", "works": {"about": "The work of adhesion parts the two materials, and leaves a perfect face of Cu. It's also the work of separation. The last work parts the wire itself, and leaves its 12 nearest atoms in the cell on the partner, in the nearest minimum.", "work_of_parting_within_the_wire_J_m2": {"r²SCAN": 3.32, "r²SCAN+rVV10": 3.93, "PBEsol": 3.44, "RPBE": 2.45}, "weaker_cut_by_the_works_of_separation_and_of_parting": {"between the materials": ["r²SCAN", "r²SCAN+rVV10", "PBEsol", "RPBE"]}}, "r²SCAN": {"surface_cells_of_wire_and_partner": [4, 3], "angle_between_their_shortest_lattice_vectors_deg": 30.0, "wire_strain_percent": 0, "partner_principal_strains_percent": [-0.6, -0.6], "wire_thickness_A": 14.0, "partner_thickness_A": 9.9, "wire_atoms_in_a_full_layer": 12, "wire_atoms_added_at_the_interface": 0, "wires_outer_layers": [{"atoms": 12, "spacing_from_the_partners_first_layer_A": 1.65}], "pairs_across_the_interface": {"Cu-N": {"shortest_A": 1.88, "within_2.44_A": {"pairs_per_nm2": 31.6, "mean_A": 2.1}}, "Cu-Ta": {"shortest_A": 2.92, "within_3.62_A": {"pairs_per_nm2": 40.6, "mean_A": 3.34}}}, "layers": {"the wire's first layer": {"Cu": {"atoms": 12, "bader_charge_e": 0.3, "range_of_heights_A": 0.21}}, "the partner's first layer": {"N": {"atoms": 9, "bader_charge_e": -1.49, "range_of_heights_A": 0.12}}, "the wire's middle": {"Cu": {"atoms": 12, "bader_charge_e": 0.0}}, "the partner's middle": {"N": {"atoms": 18, "bader_charge_e": -1.68}, "Ta": {"atoms": 9, "bader_charge_e": 1.71}}}, "work_functions_of_the_bare_faces_eV": {"wire": 4.84, "partner, as strained": 6.44}}, "structure": {"about": "The superlattice's repeat, relaxed in r²SCAN, in Å. The interface is at z = 11.97, with the wire below it, and x is the wire's [-101].", "cell": [[5.057, 0.0, 0.0], [-2.528, 4.379, 0.0], [0.0, 0.0, 23.935]], "atoms": ["Cu 1.684 0.002 0.777", "Cu 2.954 2.170 0.841", "Cu 4.229 0.018 0.841", "Cu 0.398 2.197 0.841", "Cu -2.102 3.652 2.886", "Cu 0.416 3.657 2.886", "Cu 1.681 1.456 2.886", "Cu -0.844 1.462 2.907", "Cu 0.420 0.731 4.954", "Cu -0.844 2.921 4.954", "Cu 1.684 2.921 4.954", "Cu 2.948 0.732 4.954", "Cu 1.684 0.002 7.002", "Cu 0.416 2.186 7.022", "Cu 2.955 2.191 7.022", "Cu 4.210 0.008 7.022", "Cu 0.398 3.646 9.068", "Cu 1.700 1.446 9.068", "Cu -2.102 3.673 9.068", "Cu -0.844 1.462 9.133", "Cu 1.684 2.921 10.990", "Cu 2.977 0.686 11.195", "Cu 0.446 0.780 11.195", "Cu -0.898 2.920 11.195", "N 1.684 0.002 12.749", "N -0.844 1.462 12.757", "N 1.684 2.921 12.867", "Ta -1.682 2.922 14.013", "Ta 3.367 0.006 14.013", "Ta 0.839 1.457 14.013", "N 1.684 0.002 15.502", "N -0.844 1.462 15.503", "N 1.684 2.921 15.507", "Ta 3.369 2.921 16.923", "Ta 3.370 0.002 16.923", "Ta 0.842 1.462 16.923", "N 1.684 2.921 18.338", "N 1.684 0.002 18.343", "N -0.844 1.462 18.344", "Ta -1.682 2.921 19.832", "Ta 3.367 0.006 19.832", "Ta 0.839 1.458 19.832", "N 1.684 2.921 20.979", "N 1.684 0.002 21.088", "N -0.844 1.462 21.097", "Cu 2.974 0.684 22.650", "Cu 0.449 0.778 22.650", "Cu -0.899 2.923 22.650", "Cu 1.684 2.921 22.855"]}, "run_times": ["r²SCAN relaxation of a bulk crystal, in our DFT code, 2 runs (2 to 4 atoms): 9 to 16 s each on 8 vCPUs (AMD EPYC).", "r²SCAN single point, in our DFT code, 3 runs (147 atoms): 57 to 133 s each on one H200.", "r²SCAN+rVV10 relaxation of a bulk crystal, in our DFT code (4 atoms): 8 s on 8 vCPUs (AMD EPYC).", "r²SCAN+rVV10 single point, in our DFT code, 3 runs (147 atoms): 58 to 165 s each on one H200.", "PBEsol relaxation of a bulk crystal, in our DFT code (4 atoms): 8 s on 8 vCPUs (AMD EPYC).", "PBEsol single point, in our DFT code, 3 runs (147 atoms): 34 to 35 s each on one H200.", "RPBE relaxation of a bulk crystal, in our DFT code (4 atoms): 10 s on 8 vCPUs (AMD EPYC).", "RPBE single point, in our DFT code, 3 runs (147 atoms): 30 to 41 s each on one H200.", "r²SCAN relaxation, in our DFT code, 2 runs (147 atoms): 22 to 24 s each on one H200."]}